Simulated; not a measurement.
{"series": "Adsorption of N2 on H-ended Si", "what_changes": "the face", "about": "These values are gathered from the members' own records, and the series may have further members that aren't given here. A pair of members is compared in the methods that have both. The methods disagree on it if two put it in opposite orders, each by more than any stated margin, and it's otherwise too close to tell if one is within that margin. Signs are counted likewise. A percentage is null where the mean size is within the margin. Agreement between methods doesn't show that they're right.", "quantities": [{"quantity": "adsorption energy, in eV", "methods_and_checks": ["Plane-wave PAW DFT, with one adsorbate in a periodic slab's cell. A learned potential proposed the poses, r²SCAN+rVV10 relaxed the best, and the other functionals took its lowest structure, which they relaxed again on metals and left as it was elsewhere, so another form may be lower in them. Each value is for the lowest structure found in which the adsorbate stays whole, counted from the clean slab and the free adsorbate, and is negative for binding. A member that reacted in every start, or in effect in its lowest structure, is missing. Reactions weren't searched for and no barrier was calculated, so a member with no remark on a lower product may be only metastable too. Members can also differ in their cell, as each one's coverage shows, and unlike surfaces in their slab's thickness and in how fully they're ended."], "members": [{"member": "Si(100)-(2×1), with one H on each dimer atom", "note": "0.8 per nm²; no bond to the surface; its class is unchecked against measurements", "r²SCAN+rVV10": -0.1, "rev-vdW-DF2": -0.1, "RPBE-D3": -0.1, "HSE06-D3": -0.14, "ωB97M-V": -0.13}, {"member": "Si(110), with one H on each top Si atom", "note": "0.8 per nm²; no bond to the surface; its class is unchecked against measurements", "r²SCAN+rVV10": -0.08, "rev-vdW-DF2": -0.08, "RPBE-D3": -0.09, "HSE06-D3": -0.1, "ωB97M-V": -0.09}, {"member": "Si(111), with one H on each top Si atom", "note": "0.9 per nm²; no bond to the surface; its class is unchecked against measurements", "r²SCAN+rVV10": -0.06, "rev-vdW-DF2": -0.07, "RPBE-D3": -0.08, "HSE06-D3": -0.09, "ωB97M-V": -0.07}], "agreement": {"margin": 0.05, "all methods": {"on_each_member's_sign": {"agree": 3, "disagree": 0}, "on_each_pair's_order": {"agree": 0, "disagree": 0, "too_close_to_tell": 3}}, "rev-vdW-DF2 against r²SCAN+rVV10": {"on_each_member's_sign": {"agree": 3, "disagree": 0}, "on_each_pair's_order": {"agree": 0, "disagree": 0, "too_close_to_tell": 3}, "mean_difference": -0.00333, "mean_absolute_difference_as_percent_of_the_mean_size": 4.2, "mean_absolute_difference_in_changes_between_members_as_percent_of_their_mean_size": null}, "RPBE-D3 against r²SCAN+rVV10": {"on_each_member's_sign": {"agree": 3, "disagree": 0}, "on_each_pair's_order": {"agree": 0, "disagree": 0, "too_close_to_tell": 3}, "mean_difference": -0.01, "mean_absolute_difference_as_percent_of_the_mean_size": 12.5, "mean_absolute_difference_in_changes_between_members_as_percent_of_their_mean_size": null}, "HSE06-D3 against r²SCAN+rVV10": {"on_each_member's_sign": {"agree": 3, "disagree": 0}, "on_each_pair's_order": {"agree": 0, "disagree": 0, "too_close_to_tell": 3}, "mean_difference": -0.03, "mean_absolute_difference_as_percent_of_the_mean_size": 37.5, "mean_absolute_difference_in_changes_between_members_as_percent_of_their_mean_size": null}, "ωB97M-V against r²SCAN+rVV10": {"on_each_member's_sign": {"agree": 3, "disagree": 0}, "on_each_pair's_order": {"agree": 0, "disagree": 0, "too_close_to_tell": 3}, "mean_difference": -0.0167, "mean_absolute_difference_as_percent_of_the_mean_size": 20.8, "mean_absolute_difference_in_changes_between_members_as_percent_of_their_mean_size": null}}}]}